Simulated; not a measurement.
{"formula": "Nb(PF6)F4", "space_group": "P-1", "property": "orbital make-up of the electronic states", "method": {"name": "r²SCAN+rVV10, with Löwdin's projections of the states", "program": "our DFT code", "known_error": "In our tests on 61 crystals, our DFT code and VASP agreed within 0.05 eV on a centre and 1 point on a share nine times in ten, but another choice of orbitals often changes a share by 10 to 60% of itself, and typically moves a centre by 0.1 eV, or by 0.3 for an early metal's d and 0.7 for a metal's p."}, "notes": ["Our DFT code projects the states on free atoms' orbitals, made orthogonal by Löwdin's method, and our own script averages over energy, so counts and shares are approximate.", "A shell's centre is the mean energy of the middle 80% of its filled states, over all its element's atoms, and its marks are the means around their 10% and 90% points. Its count includes its share of the bonds, so a formally empty shell has one too.", "What a shell has below the lowest energy that is counted, as in the 2s bands of N, O and F, is left out, so its count can be short.", "Energies are from the valence-band top, and states are counted down to −12 eV. A shell may have gaps between its marks, so its centre is a mean and needn't be a level. Weight in a distant band can pull a mark far out, and the centre too.", "The shares of the highest filled and the lowest empty state are means over any states that are degenerate with them. Those within 0.3 eV can differ, since a flatter band nearby can outweigh that state.", "The rest of the states lies in shells that aren't named, such as most elements' outer s, or in no orbital, as between the atoms. Most metals' empty p shells aren't projected on, so their neighbours' counts and shares take in part of that weight.", "The remaining notes are on the crystal's structure and ground state.", "The gap of a halide in r²SCAN+rVV10 is typically 25 to 35% too narrow, by our tests."], "structure": {"cell": {"a": 5.52, "b": 6.625, "c": 9.214, "alpha": 88.96, "beta": 72.94, "gamma": 78.21}, "sites": [["Nb", "2i", 0.1689, 0.3632, 0.2269], ["P", "2i", 0.4627, 0.262, 0.6919], ["F", "2i", 0.0071, 0.2097, 0.1401], ["F", "2i", 0.0943, 0.2792, 0.4233], ["F", "2i", 0.1592, 0.5963, 0.1163], ["F", "2i", 0.2233, 0.4571, 0.6622], ["F", "2i", 0.276, 0.1082, 0.7177], ["F", "2i", 0.3005, 0.8961, 0.2817], ["F", "2i", 0.3547, 0.549, 0.3383], ["F", "2i", 0.3609, 0.3424, 0.8651], ["F", "2i", 0.4393, 0.7795, 0.4849], ["F", "2i", 0.499, 0.2262, 0.1365]], "relaxed_in": "r²SCAN+rVV10", "starting_structure": "a guess, made by putting other elements into another crystal's structure, and relaxing or resizing it with learned potentials"}, "values": {"filled_shells": {"Nb 4d": {"electrons_per_atom": 2.2, "centre_eV": -3.45, "lower_mark_eV": -4.6, "upper_mark_eV": -2.6}, "P 3p": {"electrons_per_atom": 0.8, "centre_eV": -5.44, "lower_mark_eV": -5.9, "upper_mark_eV": -3.8}, "F 2p": {"electrons_per_atom": 5.5, "centre_eV": -2.16, "lower_mark_eV": -4.8, "upper_mark_eV": -0.5}}, "shares_within_0.3_eV_of_the_valence_band_top_percent": {"F 2p": 100}, "shares_within_0.3_eV_of_the_conduction_band_bottom_percent": {"Nb 4d": 72, "F 2p": 23, "the rest": 5}, "shares_of_the_highest_filled_state_percent": {"F 2p": 100}, "shares_of_the_lowest_empty_state_percent": {"Nb 4d": 70, "F 2p": 22, "the rest": 7}}, "ground_state": {"method": "r²SCAN+rVV10", "program": "our DFT code", "energy_above_hull_meV_per_atom": 36, "magnetic_order": "none"}, "run_times": {"this_property": ["Our DFT code, r²SCAN+rVV10 single point with density of states (24 atoms, 60 k-points, 693-point k-mesh for the density of states): 64 s on 16 vCPUs (AMD EPYC)."]}}